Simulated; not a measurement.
{"series": "Adsorption of chlorinating gases on hydroxylated bixbyite Y₂O₃(111), with 3.1 bridging OH per nm²", "what_changes": "the gas", "about": "These values are gathered from the members' own records, and the series may have further members that aren't given here. A pair of members is compared in the methods that have both. The methods disagree on it if two put it in opposite orders, each by more than any stated margin, and it's otherwise too close to tell if one is within that margin. Signs are counted likewise. A percentage is null where the mean size is within the margin. Agreement between methods doesn't show that they're right.", "quantities": [{"quantity": "adsorption energy, in eV", "methods_and_checks": ["Plane-wave PAW DFT, with one adsorbate in a periodic slab's cell. A learned potential proposed the poses, r²SCAN+rVV10 relaxed the best, and the other functionals took its lowest structure, which they relaxed again on metals and left as it was elsewhere, so another form may be lower in them. Each value is for the lowest structure found in which the adsorbate stays whole, counted from the clean slab and the free adsorbate, and is negative for binding. A member that reacted in every start, or in effect in its lowest structure, is missing. Reactions weren't searched for and no barrier was calculated, so a member with no remark on a lower product may be only metastable too. Members can also differ in their cell, as each one's coverage shows, and unlike surfaces in their slab's thickness and in how fully they're ended."], "members": [{"member": "HCl", "note": "0.5 per nm²; Cl partly bonded to the surface's Y at 3.40 Å; the search also met a lower product of a reaction, at -2.88 eV in r²SCAN+rVV10; its class is unchecked against measurements", "r²SCAN+rVV10": -0.32, "rev-vdW-DF2": -0.24, "RPBE-D3": -0.16, "HSE06-D3": -0.32, "ωB97M-V": -0.31}, {"member": "Cl2", "note": "0.5 per nm²; Cl bonded to the surface's O at 1.88 Å, hydrogen-bonded, with 1 Cl–Cl bond much stretched; its class is unchecked against measurements; its own record has a doubt", "r²SCAN+rVV10": -1.36, "rev-vdW-DF2": -1.2, "RPBE-D3": -1.02, "HSE06-D3": -1.22, "ωB97M-V": -0.86}, {"member": "BCl3", "note": "0.5 per nm²; B bonded to the surface's O at 1.37 Å, hydrogen-bonded; its class is unchecked against measurements", "r²SCAN+rVV10": -3.53, "rev-vdW-DF2": -3.17, "RPBE-D3": -2.95, "HSE06-D3": -3.73, "ωB97M-V": -3.6}], "agreement": {"margin": 0.05, "all methods": {"on_each_member's_sign": {"agree": 3, "disagree": 0}, "on_each_pair's_order": {"agree": 3, "disagree": 0}}, "rev-vdW-DF2 against r²SCAN+rVV10": {"on_each_member's_sign": {"agree": 3, "disagree": 0}, "on_each_pair's_order": {"agree": 3, "disagree": 0}, "mean_difference": 0.2, "mean_absolute_difference_as_percent_of_the_mean_size": 11.5, "mean_absolute_difference_in_changes_between_members_as_percent_of_their_mean_size": 8.7}, "RPBE-D3 against r²SCAN+rVV10": {"on_each_member's_sign": {"agree": 3, "disagree": 0}, "on_each_pair's_order": {"agree": 3, "disagree": 0}, "mean_difference": 0.36, "mean_absolute_difference_as_percent_of_the_mean_size": 20.7, "mean_absolute_difference_in_changes_between_members_as_percent_of_their_mean_size": 13.1}, "HSE06-D3 against r²SCAN+rVV10": {"on_each_member's_sign": {"agree": 3, "disagree": 0}, "on_each_pair's_order": {"agree": 3, "disagree": 0}, "mean_difference": -0.02, "mean_absolute_difference_as_percent_of_the_mean_size": 6.5, "mean_absolute_difference_in_changes_between_members_as_percent_of_their_mean_size": 10.6}, "ωB97M-V against r²SCAN+rVV10": {"on_each_member's_sign": {"agree": 3, "disagree": 0}, "on_each_pair's_order": {"agree": 3, "disagree": 0}, "mean_difference": 0.147, "mean_absolute_difference_as_percent_of_the_mean_size": 11.1, "mean_absolute_difference_in_changes_between_members_as_percent_of_their_mean_size": 17.8}}}]}